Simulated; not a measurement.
{"series": "Adsorption of compounds of Ta on bare Cu₂O(111)", "what_changes": "the ligands", "about": "These values are gathered from the members' own records, and the series may have further members that aren't given here. A pair of members is compared in the methods that have both. The methods disagree on it if two put it in opposite orders, each by more than any stated margin, and it's otherwise too close to tell if one is within that margin. Signs are counted likewise. A percentage is null where the mean size is within the margin. Agreement between methods doesn't show that they're right.", "quantities": [{"quantity": "adsorption energy, in eV", "methods_and_checks": ["Plane-wave PAW DFT, with one adsorbate in a periodic slab's cell. A learned potential proposed the poses, r²SCAN+rVV10 relaxed the best, and the other functionals took its lowest structure, which they relaxed again on metals and left as it was elsewhere, so another form may be lower in them. Each value is for the lowest structure found in which the adsorbate stays whole, counted from the clean slab and the free adsorbate, and is negative for binding. A member that reacted in every start, or in effect in its lowest structure, is missing. Reactions weren't searched for and no barrier was calculated, so a member with no remark on a lower product may be only metastable too. Members can also differ in their cell, as each one's coverage shows, and unlike surfaces in their slab's thickness and in how fully they're ended."], "members": [{"member": "TaCl5", "note": "0.8 per nm²; Ta bonded to the surface's O at 1.92 Å; counted from a metastable form of the clean slab; its class is unchecked against measurements; its own record has a doubt", "r²SCAN+rVV10": -3.5, "rev-vdW-DF2": -3.01, "RPBE-D3": -3.0, "HSE06-D3": -3.93, "ωB97M-V": -3.67}, {"member": "Ta(NMe2)5", "note": "0.8 per nm²; Ta bonded to the surface's O at 2.17 Å; counted from another form of the clean slab, 0.11 eV below its first in r²SCAN+rVV10; its class is unchecked against measurements", "r²SCAN+rVV10": -2.44, "rev-vdW-DF2": -1.8, "RPBE-D3": -2.61, "HSE06-D3": -2.74, "ωB97M-V": -2.66}, {"member": "Ta(NtBu)(NEt2)3", "note": "0.8 per nm²; Ta bonded to the surface's O at 2.27 Å; counted from a metastable form of the clean slab; its class is unchecked against measurements", "r²SCAN+rVV10": -2.92, "rev-vdW-DF2": -2.31, "RPBE-D3": -3.11, "HSE06-D3": -3.23, "ωB97M-V": -3.02}], "agreement": {"margin": 0.05, "all methods": {"on_each_member's_sign": {"agree": 3, "disagree": 0}, "on_each_pair's_order": {"agree": 2, "disagree": 1}}, "rev-vdW-DF2 against r²SCAN+rVV10": {"on_each_member's_sign": {"agree": 3, "disagree": 0}, "on_each_pair's_order": {"agree": 3, "disagree": 0}, "mean_difference": 0.58, "mean_absolute_difference_as_percent_of_the_mean_size": 19.6, "mean_absolute_difference_in_changes_between_members_as_percent_of_their_mean_size": 14.2}, "RPBE-D3 against r²SCAN+rVV10": {"on_each_member's_sign": {"agree": 3, "disagree": 0}, "on_each_pair's_order": {"agree": 2, "disagree": 1}, "mean_difference": 0.0467, "mean_absolute_difference_as_percent_of_the_mean_size": 9.7, "mean_absolute_difference_in_changes_between_members_as_percent_of_their_mean_size": 65.1}, "HSE06-D3 against r²SCAN+rVV10": {"on_each_member's_sign": {"agree": 3, "disagree": 0}, "on_each_pair's_order": {"agree": 3, "disagree": 0}, "mean_difference": -0.347, "mean_absolute_difference_as_percent_of_the_mean_size": 11.7, "mean_absolute_difference_in_changes_between_members_as_percent_of_their_mean_size": 12.3}, "ωB97M-V against r²SCAN+rVV10": {"on_each_member's_sign": {"agree": 3, "disagree": 0}, "on_each_pair's_order": {"agree": 3, "disagree": 0}, "mean_difference": -0.163, "mean_absolute_difference_as_percent_of_the_mean_size": 5.5, "mean_absolute_difference_in_changes_between_members_as_percent_of_their_mean_size": 11.3}}}]}